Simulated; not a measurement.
{"material": "P6₃/mmc C(0001) on R-3m NiBr₂(0001)", "family": "metals on semiconductors and insulators", "design": {"substrate": "NiBr2", "film": "C P6_3/mmc", "fit": 1}, "method": "One abrupt interface between two stoichiometric slabs in vacuum, at 0 K, with the film strained to the substrate. Indices are on the axes of each space group's standard setting. Each crystal was relaxed beforehand in r²SCAN+rVV10 in VASP. The learned potential PET-MAD ranked its faces and endings, and with D3 chose the arrangement, and but for magnetic metals and some other magnets set the film's thinning and inner displacements and each slab's far face, which DFT holds as they are. r²SCAN+rVV10 in our DFT code (PAW, 480 eV, dipole correction) relaxed up to 6 Å on each side of the interface, and the same atoms of each slab alone, for up to three pairs of endings. The values are those of the pair with the highest work of separation less the cost of its two cuts, which is the potential's less what the bare slabs gain in DFT. Band edges are those of the unstrained bulk crystals in HSE06, plus any spin–orbit shift from r²SCAN in VASP, lined up by the atoms' potentials in each slab's middle, and followed to the interface along any field there.", "check_against_measurements": {"summary": "The barriers were compared with published measurements on 249 pairs, whatever face was measured and with a pair's two barriers related by its measured gap, and were 0.45 eV off for electrons and 0.53 for holes (root mean square), with the largest misses on wide gaps. Their differences between two substrates under one metal beat predicting none, though for electrons only narrowly without the gaps of over 5 eV, but those between two metals on one substrate didn't: they were 0.44 eV off against 0.38, though 70% of those measured at 0.2 eV or more had the right sign. The works were compared with those of 62 pairs, mostly from liquid drops on ceramics or glass and then raised by 28% (the median by which the solid metals' calculated surface energies exceed their liquids' measured surface tensions), and were 0.76 J/m² too high on average, most of all on nitrides, SiC and diamond, and their differences were worse than predicting none (1.04 against 0.54 J/m²). The dipole is unchecked. Where two metals' barriers were calculated to differ by 0.65 eV or more, the measured difference was typically a third of that, so a ranking of metals is the calculation's, and may not hold in real contacts. The 25 electron barriers that were calculated at 0.6 eV or less, with 1.5 eV or more for holes, were 0.5 eV too low on average. About a fifth of the library was added after this comparison: most of its magnets, ordered alloys and semimetals, every crystal of over 24 atoms, and those with Pr, Nd or a noble gas. Eleven electron barriers with those metals, seven of them Cr's, were then 0.77 eV off, or 0.43 without Cr on BN, which was 2.2 eV too low. Three more were stopped unfinished.", "properties": {"electron barrier": {"bar": "missed, with an error in a change of substrate of 0.63 eV, against a bar of 0.40 and 1.31 for predicting no change", "least_change_taken_as_resolved": "0.65 eV"}, "hole barrier": {"bar": "missed, with an error in a change of substrate of 0.80 eV, against a bar of 0.40 and 1.71 for predicting no change", "least_change_taken_as_resolved": "0.8 eV"}}, "failed": {"a barrier's change between two metals on one substrate": "an error of 0.44 eV, against a bar of 0.40 and 0.38 for predicting no change", "work of separation": "an error in a change of 1.04 J/m², against a bar of 0.45 and 0.54 for predicting no change"}}, "known_limit": "Against measurements of liquid metals on crystals with a gap, this method's works of separation did worse than predicting no change. They are those of ideal, clean faces, and can be many times the measured ones, above all on diamond, SiC and nitrides. Our DFT code often warns that a k-mesh, which is shifted off Γ, lacks the crystal's symmetry. For 107 bulk crystals with that warning, the HSE06 gaps were within 0.1 eV of VASP's. Its effect on the slabs is untested.", "warnings": ["HSE06 can miss a magnet's gap by over 1 eV. It makes those of iron(III)'s and chromium(III)'s oxides too wide, and those of manganese(II)'s compounds too narrow.", "Nothing tests how far the two crystals would react in time, or whether this interface could be grown. Other faces, endings or oxygen contents can give very different values."], "caution": "Some of these results are doubtful; see the notes after them.", "substrate": {"formula": "NiBr2", "space_group": "R-3m", "lattice_lengths_A": [3.643, 3.643, 18.213], "face": "(0001)", "cells_in_the_ending": 1, "outer_planes_before_relaxing": "Br, Ni at 1.4 Å, Br at 2.8 Å", "on_the_relaxed_bare_face": "each element's outermost atom lies at a depth of 0.0 Å for Br and 1.4 Å for Ni", "hse06_gap_eV": 3.28, "r2scan_rvv10_gap_without_spin_orbit_coupling_eV": 1.82, "spin_orbit_coupling_included": true, "bare_ionisation_energy_eV": 7.15, "bare_electron_affinity_eV": 3.87}, "film": {"formula": "C", "space_group": "P6_3/mmc", "lattice_lengths_A": [2.456, 2.456, 6.64], "face": "(0001)", "cells_in_the_ending": 1, "outer_planes_before_relaxing": "C₂, C₂ at 3.3 Å", "note": "The lattice lengths are the unstrained crystal's, and the bare levels the strained film's.", "bare_work_function_eV": 4.18}, "fit": "9 cells of C(0001) on 4 of NiBr₂(0001), with [2-1-10] along [11-20], in 46.0 Å² and 108 atoms; the film is strained by −1.1% and −1.1% in the plane and +0.3% along its normal", "values": {"electron_barrier_eV": 1.06, "hole_barrier_eV": 2.22, "work_of_separation_J_per_m2": 0.31, "shortest_distance_across_A": 3.46, "interface_dipole_eV": -0.75}, "standard_errors": {"electron_barrier_eV": 0.2, "hole_barrier_eV": 0.2, "interface_dipole_eV": 0.2}, "definitions": {"electron_barrier_eV": "The substrate's conduction edge less the Fermi level.", "hole_barrier_eV": "The Fermi level less the substrate's valence edge.", "work_of_separation_J_per_m2": "The energy to part the interface into two relaxed slabs, with the film still strained.", "shortest_distance_across_A": "The shortest distance between an atom of the substrate and one of the film.", "interface_dipole_eV": "How far joining raises the film's levels against the substrate's, from where a common vacuum level puts them.", "standard_errors": "Rough allowances for tied endings, a field in a slab, charge in r²SCAN's bands or a semimetal's gap on the k-mesh. They aren't statistical, and leave out the method's own error."}, "search": ["the learned potential PET-MAD, with D3's dispersion, relaxed 32 placings, and has a work of separation of 0.30 J/m² for this one", "NiBr₂ ends, before relaxing and in one cell of its face, in Br, Ni at 1.4 Å, Br at 2.8 Å", "C ends, before relaxing and in one cell of its face, in C₂, C₂ at 3.3 Å", "the potential has no spin, and was given Mg in place of Ni", "in the search, magnetic NiBr₂ kept its bulk's structure throughout"], "other_endings": [], "bonding": "shortest distance across 3.46 Å (C–Br, the film's atom first); contacts within 1.17 times their covalent radii and 0.7 Å of both atoms' shortest: none", "magnetism": ["bulk NiBr₂ is antiferromagnetic, with 1.5 µB on Ni, which came lowest from 4 collinear starts in VASP's r²SCAN before it was relaxed, by 5 meV for each magnetic atom; longer and non-collinear orders weren't tried, and the real crystal's may differ", "in our DFT code's spheres, which differ from VASP's, its magnetic atoms nearest the interface have 1.5 µB on Ni, against 1.5 µB on Ni at the bare face; inside the slab they have 1.5 µB on Ni", "NiBr₂'s cells are counted as magnetic ones, and its slab's moments needn't cancel", "NiBr₂'s spin–orbit shifts are for one arbitrary direction of its spins", "with spins started as in the bulk, the joined cell has 8.0 µB, and its parts 8.0"], "moments_of_the_structures_atoms_bohr_magnetons": [0.17, 1.53, 0.17, -0.17, -1.53, -0.17, 0.17, 1.53, 0.17, 0.17, 1.53, 0.17, -0.17, -1.53, -0.17, 0.17, 1.53, 0.17, 0.17, 1.53, 0.17, -0.17, -1.53, -0.17, 0.17, 1.53, 0.17, 0.17, 1.53, 0.17, -0.17, -1.53, -0.17, 0.17, 1.53, 0.17, -0.0, 0.0, 0.0, -0.0, 0.0, -0.0, 0.0, 0.0, -0.0, 0.0, 0.0, -0.0, 0.0, 0.0, 0.0, 0.0, -0.0, 0.0, 0.0, 0.0, 0.0, -0.0, 0.0, 0.0, -0.0, 0.0, 0.0, -0.0, 0.0, 0.0, 0.0, 0.0, -0.0, 0.0, 0.0, -0.0, 0.0, -0.0, 0.0, 0.0, -0.0, 0.0, 0.0, 0.0, 0.0, 0.0, 0.0, 0.0, -0.0, 0.0, 0.0, -0.0, 0.0, 0.0, 0.0, 0.0, -0.0, 0.0, 0.0, 0.0, 0.0, -0.0, 0.0, 0.0, -0.0, 0.0, 0.0, 0.0, 0.0, -0.0, 0.0, 0.0], "structure": {"cell_A": [[7.286, 0.0, 0.0], [-3.643, 6.31, 0.0], [0.0, 0.0, 43.2]], "symbols": "Br Ni Br Br Ni Br Br Ni Br Br Ni Br Br Ni Br Br Ni Br Br Ni Br Br Ni Br Br Ni Br Br Ni Br Br Ni Br Br Ni Br C C C C C C C C C C C C C C C C C C C C C C C C C C C C C C C C C C C C C C C C C C C C C C C C C C C C C C C C C C C C C C C C C C C C C C C C", "substrate_atoms": 36, "positions_from_the_learned_potential_A": [[0.0, 0.0, 7.15], [1.82, 1.05, 8.57], [0.0, 2.1, 9.99], [1.82, 1.05, 13.22], [0.0, 2.1, 14.64], [0.0, 0.0, 16.06], [0.0, 2.1, 19.29], [0.0, 0.0, 20.71], [1.82, 1.05, 22.13], [-1.82, 3.15, 7.15], [0.0, 4.21, 8.57], [-1.82, 5.26, 9.99], [0.0, 4.21, 13.22], [-1.82, 5.26, 14.64], [-1.82, 3.15, 16.06], [-1.82, 5.26, 19.29], [-1.82, 3.15, 20.71], [-0.0, 4.21, 22.13], [3.64, 0.0, 7.15], [5.46, 1.05, 8.57], [3.64, 2.1, 9.99], [5.46, 1.05, 13.22], [3.64, 2.1, 14.64], [3.64, 0.0, 16.06], [3.64, 2.1, 19.29], [3.64, -0.0, 20.71], [5.46, 1.05, 22.13], [1.82, 3.15, 7.15], [3.64, 4.21, 8.57], [1.82, 5.26, 9.99], [3.64, 4.21, 13.22], [1.82, 5.26, 14.64], [1.82, 3.15, 16.06], [1.82, 5.26, 19.29], [1.82, 3.15, 20.71], [3.64, 4.21, 22.13], [4.44, 0.46, 36.05], [2.02, 6.07, 36.05], [4.46, 0.47, 32.53], [0.82, 5.38, 32.53], [4.45, 0.48, 29.06], [2.03, 6.08, 29.06], [4.45, 0.46, 25.58], [0.8, 5.37, 25.58], [6.87, 0.46, 36.05], [-2.84, 6.07, 36.05], [6.89, 0.47, 32.53], [3.24, 5.38, 32.53], [6.88, 0.48, 29.06], [-2.83, 6.08, 29.06], [6.87, 0.46, 25.58], [3.23, 5.37, 25.58], [2.02, 0.46, 36.05], [-0.41, 6.07, 36.05], [2.03, 0.47, 32.53], [-1.61, 5.38, 32.53], [2.03, 0.48, 29.06], [-0.4, 6.08, 29.06], [2.02, 0.46, 25.59], [-1.63, 5.37, 25.58], [2.02, 4.67, 36.05], [3.23, 3.97, 36.05], [2.03, 4.68, 32.53], [2.03, 3.27, 32.53], [2.03, 4.68, 29.06], [3.24, 3.98, 29.06], [2.02, 4.67, 25.57], [2.02, 3.27, 25.57], [4.44, 4.67, 36.05], [-1.63, 3.97, 36.05], [4.46, 4.68, 32.53], [4.46, 3.27, 32.53], [4.45, 4.68, 29.06], [-1.62, 3.98, 29.06], [4.45, 4.67, 25.58], [4.45, 3.27, 25.58], [-0.41, 4.67, 36.05], [0.8, 3.97, 36.05], [-0.4, 4.68, 32.53], [-0.4, 3.27, 32.53], [-0.4, 4.68, 29.06], [0.81, 3.98, 29.06], [-0.41, 4.67, 25.58], [-0.41, 3.27, 25.58], [3.23, 2.57, 36.05], [4.44, 1.87, 36.05], [3.24, 2.57, 32.53], [3.24, 1.17, 32.53], [3.24, 2.58, 29.06], [4.45, 1.88, 29.06], [3.23, 2.57, 25.57], [3.23, 1.17, 25.58], [5.66, 2.57, 36.05], [-0.41, 1.87, 36.05], [5.67, 2.57, 32.53], [5.67, 1.17, 32.53], [5.67, 2.58, 29.06], [-0.4, 1.88, 29.06], [5.66, 2.57, 25.58], [5.66, 1.17, 25.59], [0.8, 2.57, 36.05], [2.02, 1.87, 36.05], [0.82, 2.57, 32.53], [0.82, 1.17, 32.53], [0.81, 2.58, 29.06], [2.03, 1.88, 29.06], [0.8, 2.57, 25.58], [0.8, 1.17, 25.58]], "relaxed_positions_A": [[0.0, 0.0, 7.15], [1.82, 1.05, 8.57], [0.0, 2.1, 9.99], [1.82, 1.05, 13.22], [0.0, 2.1, 14.64], [0.0, 0.0, 16.06], [-0.01, 2.1, 19.32], [-0.0, 0.0, 20.74], [1.82, 1.05, 22.15], [-1.82, 3.15, 7.15], [0.0, 4.21, 8.57], [-1.82, 5.26, 9.99], [0.0, 4.21, 13.22], [-1.82, 5.26, 14.64], [-1.82, 3.15, 16.06], [-1.82, 5.26, 19.33], [-1.82, 3.15, 20.74], [0.0, 4.21, 22.15], [3.64, 0.0, 7.15], [5.46, 1.05, 8.57], [3.64, 2.1, 9.99], [5.46, 1.05, 13.22], [3.64, 2.1, 14.64], [3.64, 0.0, 16.06], [3.65, 2.1, 19.32], [3.65, 0.0, 20.74], [5.46, 1.05, 22.16], [1.82, 3.15, 7.15], [3.64, 4.21, 8.57], [1.82, 5.26, 9.99], [3.64, 4.21, 13.22], [1.82, 5.26, 14.64], [1.82, 3.15, 16.06], [1.82, 5.26, 19.32], [1.82, 3.15, 20.73], [3.64, 4.2, 22.15], [4.42, 0.48, 35.83], [1.99, 6.09, 35.83], [4.44, 0.48, 32.31], [0.79, 5.39, 32.31], [4.47, 0.46, 28.96], [2.04, 6.07, 28.96], [4.44, 0.47, 25.6], [0.79, 5.38, 25.6], [6.85, 0.48, 35.83], [-2.86, 6.09, 35.83], [6.87, 0.48, 32.31], [3.22, 5.39, 32.31], [6.9, 0.47, 28.96], [-2.82, 6.07, 28.96], [6.87, 0.48, 25.61], [3.23, 5.39, 25.6], [1.99, 0.48, 35.83], [-0.43, 6.09, 35.83], [2.01, 0.48, 32.31], [-1.63, 5.39, 32.31], [2.04, 0.46, 28.96], [-0.39, 6.07, 28.96], [2.01, 0.48, 25.61], [-1.63, 5.39, 25.61], [1.99, 4.68, 35.83], [3.21, 3.98, 35.83], [2.01, 4.69, 32.31], [2.01, 3.29, 32.31], [2.04, 4.67, 28.96], [3.25, 3.97, 28.96], [2.02, 4.68, 25.59], [2.01, 3.28, 25.58], [4.42, 4.68, 35.83], [-1.65, 3.98, 35.83], [4.44, 4.69, 32.31], [4.44, 3.29, 32.31], [4.46, 4.67, 28.96], [-1.61, 3.97, 28.96], [4.45, 4.68, 25.59], [4.44, 3.28, 25.59], [-0.43, 4.68, 35.83], [0.78, 3.98, 35.83], [-0.42, 4.69, 32.31], [-0.42, 3.29, 32.31], [-0.39, 4.67, 28.96], [0.82, 3.97, 28.96], [-0.42, 4.67, 25.61], [-0.42, 3.27, 25.6], [3.21, 2.58, 35.83], [4.42, 1.88, 35.83], [3.22, 2.59, 32.31], [3.22, 1.18, 32.31], [3.26, 2.56, 28.96], [4.47, 1.86, 28.96], [3.23, 2.58, 25.59], [3.23, 1.18, 25.6], [5.64, 2.58, 35.83], [-0.43, 1.88, 35.83], [5.65, 2.59, 32.31], [5.65, 1.18, 32.31], [5.68, 2.57, 28.96], [-0.39, 1.87, 28.96], [5.65, 2.58, 25.61], [5.65, 1.17, 25.61], [0.78, 2.58, 35.83], [1.99, 1.88, 35.83], [0.79, 2.59, 32.31], [0.79, 1.18, 32.31], [0.83, 2.57, 28.96], [2.04, 1.86, 28.96], [0.8, 2.58, 25.59], [0.8, 1.18, 25.6]], "largest_force_eV_per_A": 0.212}, "notes_on_the_results": {"warnings": ["C has few states at its Fermi level, which its faces, strain or doping can therefore move, and it's calculated without spin–orbit coupling. On this k-mesh its slab shows a gap of 0.41 eV, within which that level is unsure, and the standard errors allow half of it."]}, "run_times": ["structure search with the learned potential PET-MAD and D3 (108 atoms): 228 s on 16 vCPUs (Intel Xeon).", "r²SCAN+rVV10 potentials and edges of a bulk crystal in our DFT code (6 atoms): 11 s on 16 vCPUs (Intel Xeon).", "HSE06 band edges of a bulk crystal in our DFT code (6 atoms): 20 s on 16 vCPUs (Intel Xeon).", "r²SCAN+rVV10 relaxation of a slab in our DFT code, 3 runs (36 to 108 atoms): 32 to 2,126 s each on 16 vCPUs (AMD EPYC, Intel Xeon).", "r²SCAN+rVV10 single point of a slab in our DFT code (108 atoms): 427 s on 60 vCPUs (Intel Xeon).", "r²SCAN+rVV10 single point of a slab in our DFT code, 2 runs (36 to 72 atoms): 53 to 120 s each on 16 vCPUs (Intel Xeon)."]}